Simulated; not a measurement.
{"formula": "Ta6NiAu", "space_group": "Pm-3", "property": "plasma frequency and Fermi velocity", "method": {"name": "r²SCAN", "program": "The DFT code and BoltzTraP2 26.3.1", "known_error": "In our tests on 28 metals, its plasma frequencies missed the measured ones by 13% in the median and were mostly too high, most of all in the magnets Fe and FeSn, at 1.7 and 2.6 times the measured."}, "notes": ["BoltzTraP2 interpolated the bands from 589 irreducible k-points. The sums over the Fermi surface are at 300 K, without spin–orbit coupling. The plasma frequency is Drude's, unscreened. All electrons are taken to have one mean free path λ, which isn't calculated. Correlations that make electrons heavier are left out."], "values": {"plasma_frequency_eV": 3.95, "rms_fermi_velocity_1e5_m_per_s": 2.68, "resistivity_times_mean_free_path_1e-16_ohm_m2": 9.63}, "structure": {"cell": {"a": 5.143}, "sites": [["Ta", "6f", 0.2471, 0, 0.5], ["Ni", "1a", 0, 0, 0], ["Au", "1b", 0.5, 0.5, 0.5]], "relaxed_in": "r²SCAN", "starting_structure": "a guess, made by putting other elements into a known structure and scaling its cell"}, "ground_state": {"method": "r²SCAN", "program": "dft", "energy_above_hull_meV_per_atom": 104, "magnetic_order": "none"}, "notes_on_the_results": {"notes": ["On their own k-mesh, these sums have 1.41 states per eV and atom at the Fermi level."]}, "run_times": {"this_property": ["r²SCAN single point with band energies, 2 runs (8 atoms, 432 k-points): 14 s (bands at 45 k-points) and 16 s (bands at 90 k-points) on 4 vCPUs (AMD EPYC).", "r²SCAN single point with band energies, 5 runs (8 atoms, 432 k-points): from 10 s (bands at 238 k-points) to 15 s (bands at 320 k-points) on 16 vCPUs (AMD EPYC), summing to 60 s.", "BoltzTraP2, band interpolation and Boltzmann transport, 4 runs (8 atoms, 7 bands): from 3 s (45 irreducible k-points) to 7 s (589 irreducible k-points) on 4 vCPUs (Intel Xeon), summing to 19 s.", "Together these used 19 vCPU-minutes."]}}